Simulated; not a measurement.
{"formula": "KAgPO4", "space_group": "Pna2_1", "property": "band gap", "method": {"name": "HSE06, without phonons or spin–orbit coupling", "program": "dft", "known_error": "We have no test on such magnets, and in our tests on 44 magnetic insulators of 3d metals HSE06 missed the measured gap by 0.7 eV on average."}, "notes": ["Coordinates of k are in the reciprocal axes of the conventional cell.", "The remaining notes are on the crystal's structure and ground state.", "r²SCAN can choose the wrong magnetic order, or give one to a crystal that really has none."], "structure": {"cell": {"a": 8.574, "b": 8.916, "c": 5.517}, "sites": [["K", "4a", 0.0113, 0.2122, 0], ["Ag", "4a", 0.1632, 0.4484, 0.4494], ["P", "4a", 0.2306, 0.5486, 0.9712], ["O", "4a", 0.0691, 0.5284, 0.1152], ["O", "4a", 0.1512, 0.0363, 0.6799], ["O", "4a", 0.2331, 0.6928, 0.8273], ["O", "4a", 0.25, 0.4104, 0.8036]], "relaxed_in": "r²SCAN", "starting_structure": "a guess, made by putting other elements into another crystal's structure, and relaxing or resizing it with learned potentials"}, "values": {"band_gap_eV": 1.71, "gap_type": "indirect", "valence_top_at": "Γ", "conduction_bottom_at": "zone-boundary point k = (0, 0, 0.5)", "least_direct_gap_eV": 1.76, "least_direct_gap_at": "zone-boundary point k = (0, 0, 0.5)", "sizes_of_the_largest_moments_within_atomic_spheres_μB": {"Ag": 0.43}}, "ground_state": {"method": "r²SCAN", "program": "dft", "energy_above_hull_meV_per_atom": 11, "band_gap_eV": 0.44, "magnetic_order": "antiferromagnetic"}, "run_times": {"this_property": ["HSE06 single point with band energies (28 atoms, 16 k-points, bands at 2 k-points, spin-polarised): 81 s on 16 vCPUs (Intel Xeon)."]}}